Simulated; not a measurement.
{"formula": "Sr8AlRh3O16", "space_group": "I-42m", "property": "phonon spectrum", "method": {"name": "harmonic phonons by finite displacements in r²SCAN", "program": "Our DFT code for the forces and phonopy 4.13 for the dynamical matrices, with our own scripts for the force constants, their interpolation and the sums", "known_error": "In our tests of r²SCAN, 11 of 136 crystals with a measured structure had an imaginary mode, and in 7 crystals whose lowest mode was at 20i to 73i cm⁻¹, VASP's lay within 9 cm⁻¹ of it. Those tests had phonopy's usual interpolation, and not this one, which hasn't been tested against measurement. It's least sure for the softest sound waves, which it can make too stiff or too soft, above all in layers, chains or molecules."}, "notes": ["The force constants are from frozen waves at 5 distinct wavevectors, on a superlattice that is at least 10 Å across. The softest waves were calculated again with more k-points.", "Its magnetic state has less symmetry than its space group, as has any distortion that comes with it, which can split modes, and where it makes two kinds of one named point, the softer is listed.", "The electrons are smeared by 0.15 eV, which weakens any anomaly that comes from the Fermi surface.", "The zone's boundary is listed only where a wave doubles the cell.", "But for a few atoms, the crystal's cell is nearly 4 copies of a smaller one.", "The smaller cell's bands and phonon branches are folded into this one's zone, so a gap may be direct, or a state or mode lie at Γ, only by that folding.", "The k-points can move a metal's low modes far: in our tests a denser mesh raised one by half in one metal, and made a large imaginary one real in another.", "The spectrum is that of this magnetic state, and weak moments that the real metal lacks could hide an instability.", "A negative frequency is an imaginary one.", "Wavevectors q are in the reciprocal axes of the conventional cell.", "The remaining notes are on the crystal's structure and ground state.", "Without a U, r²SCAN can turn an insulating oxide or halide with moments into a metal.", "r²SCAN can give a metal moments that are too large, or that the real one lacks, and can choose the wrong order."], "caution": "Some of these results are doubtful; see the notes after them.", "structure": {"cell": {"a": 5.439, "c": 25.422}, "sites": [["Sr", "4e", 0, 0, 0.1731], ["Sr", "4e", 0, 0, 0.3247], ["Sr", "8h", 0, 0.5, 0.0706], ["Al", "2a", 0, 0, 0], ["Rh", "2b", 0, 0, 0.5], ["Rh", "4d", 0, 0.5, 0.25], ["O", "4e", 0, 0, 0.0757], ["O", "4e", 0, 0, 0.4212], ["O", "8h", 0, 0.5, 0.169], ["O", "8i", 0.2013, 0.2013, 0.2495], ["O", "8i", 0.2471, 0.2471, 0]], "relaxed_in": "r²SCAN", "starting_structure": "a guess, made by putting other elements into another crystal's structure, and relaxing or resizing it with learned potentials"}, "values": {"has_imaginary_modes": true, "most_imaginary_frequency_cm-1": -39, "most_imaginary_at": "q = (1/2, 0, 1/2)", "highest_frequency_cm-1": 754, "optical_frequencies_at_gamma_cm-1": [68, 68, 70, 70, 106, 108, 112, 112, 117, 117, 126, 128, 135, 138, 139, 140, 146, 147, 147, 147, 152, 163, 163, 166, 167, 188, 189, 191, 192, 205, 205, 207, 212, 237, 237, 238, 239, 240, 254, 267, 269, 272, 292, 293, 299, 301, 308, 324, 340, 340, 342, 345, 346, 357, 358, 360, 375, 375, 386, 387, 394, 415, 420, 420, 426, 437, 449, 460, 460, 469, 502, 513, 538, 543, 582, 609, 628, 654, 654, 668, 753], "frequencies_at_zone_boundary_cm-1": {"q = (1/2, 0, 1/2)": [-39, 57, 68, 87, 88, 91, 92, 95, 98, 102, 107, 109, 114, 116, 123, 124, 131, 133, 136, 137, 157, 157, 160, 164, 177, 182, 186, 188, 188, 195, 197, 200, 202, 204, 205, 207, 220, 224, 225, 229, 230, 235, 239, 256, 266, 271, 291, 309, 312, 314, 326, 328, 331, 331, 342, 343, 350, 361, 363, 367, 368, 371, 379, 385, 399, 408, 421, 428, 432, 464, 471, 474, 497, 515, 516, 543, 573, 612, 619, 623, 649, 657, 674, 754], "q = (0, 0, 1)": [37, 38, 42, 43, 77, 78, 79, 81, 105, 106, 113, 113, 117, 117, 128, 129, 131, 138, 140, 143, 151, 152, 152, 164, 168, 170, 171, 173, 174, 175, 183, 198, 203, 210, 220, 222, 231, 233, 240, 240, 240, 256, 264, 266, 271, 293, 295, 297, 304, 306, 324, 341, 341, 342, 345, 346, 357, 358, 360, 369, 375, 379, 386, 394, 418, 420, 426, 428, 437, 449, 457, 458, 476, 500, 518, 540, 554, 566, 609, 627, 654, 654, 668, 754], "q = (1/2, 1/2, 0)": [81, 81, 92, 92, 92, 106, 107, 107, 110, 110, 113, 117, 119, 120, 120, 121, 122, 137, 141, 144, 146, 146, 148, 159, 162, 164, 171, 176, 178, 183, 203, 210, 211, 212, 215, 218, 238, 252, 253, 258, 258, 261, 278, 282, 285, 296, 302, 318, 318, 319, 334, 334, 339, 340, 343, 343, 348, 357, 358, 367, 386, 398, 404, 408, 415, 415, 430, 433, 443, 463, 476, 479, 481, 482, 510, 531, 564, 608, 628, 646, 654, 658, 670, 716]}, "dispersion_cm-1": {"(ζ, 0, 0)": {"ζ = 0": [0, 0, 0, 68, 68, 69, 70, 106, 108, 112, 112, 117, 117, 126, 127, 135, 138, 139, 140, 146, 147, 147, 147, 152, 163, 163, 166, 167, 188, 189, 191, 192, 205, 205, 207, 212, 237, 237, 238, 239, 240, 254, 267, 269, 272, 292, 293, 299, 301, 308, 324, 340, 340, 342, 345, 346, 357, 358, 360, 375, 375, 386, 387, 394, 415, 420, 420, 426, 437, 449, 460, 460, 469, 502, 513, 538, 543, 582, 609, 627, 654, 655, 668, 753], "ζ = 1/2*": [-39, 57, 68, 84, 91, 92, 93, 96, 97, 100, 107, 110, 113, 116, 123, 125, 130, 133, 135, 138, 156, 159, 160, 164, 178, 182, 186, 187, 189, 194, 197, 199, 201, 203, 206, 212, 218, 221, 227, 229, 231, 237, 238, 255, 266, 271, 291, 309, 312, 314, 326, 328, 330, 331, 342, 344, 350, 361, 363, 366, 367, 371, 379, 385, 399, 408, 423, 428, 430, 466, 468, 475, 497, 515, 516, 543, 573, 612, 619, 623, 649, 657, 674, 754], "ζ = 1": [37, 38, 42, 43, 77, 78, 79, 81, 105, 106, 113, 113, 117, 117, 128, 129, 131, 138, 140, 143, 151, 152, 152, 164, 168, 170, 171, 173, 174, 175, 183, 198, 203, 210, 220, 222, 231, 233, 240, 240, 240, 256, 264, 266, 271, 293, 295, 297, 304, 306, 324, 341, 341, 342, 345, 346, 357, 358, 360, 369, 375, 379, 386, 394, 418, 420, 426, 428, 437, 449, 457, 458, 476, 500, 518, 540, 554, 566, 609, 627, 654, 654, 668, 754]}, "(ζ, ζ, 0)": {"ζ = 0": [0, 0, 0, 68, 68, 69, 70, 106, 108, 112, 112, 117, 117, 126, 127, 135, 138, 139, 140, 146, 147, 147, 147, 152, 163, 163, 166, 167, 188, 189, 191, 192, 205, 205, 207, 212, 237, 237, 238, 239, 240, 254, 267, 269, 272, 292, 293, 299, 301, 308, 324, 340, 340, 342, 345, 346, 357, 358, 360, 375, 375, 386, 387, 394, 415, 420, 420, 426, 437, 449, 460, 460, 469, 502, 513, 538, 543, 582, 609, 627, 654, 655, 668, 753], "ζ = 1/4*": [63, 68, 76, 76, 87, 92, 92, 100, 106, 113, 113, 114, 115, 115, 120, 121, 125, 131, 140, 153, 154, 156, 156, 157, 164, 164, 179, 184, 199, 204, 206, 206, 207, 211, 213, 222, 228, 229, 229, 234, 242, 245, 250, 255, 275, 275, 296, 309, 312, 316, 321, 331, 332, 334, 341, 348, 351, 363, 368, 376, 378, 386, 392, 397, 398, 400, 418, 428, 434, 468, 471, 474, 480, 509, 509, 549, 552, 601, 623, 635, 650, 653, 656, 748], "ζ = 1/2": [81, 81, 91, 93, 94, 107, 107, 107, 110, 112, 113, 113, 115, 116, 119, 121, 127, 140, 142, 142, 146, 147, 148, 156, 160, 170, 173, 175, 176, 185, 204, 211, 212, 212, 216, 223, 232, 249, 251, 258, 258, 260, 280, 282, 285, 292, 302, 318, 319, 320, 332, 333, 334, 340, 343, 344, 348, 357, 367, 374, 388, 389, 395, 411, 412, 416, 433, 440, 445, 457, 476, 478, 479, 486, 510, 531, 564, 608, 628, 646, 654, 658, 670, 716]}, "(0, 0, ζ)": {"ζ = 0": [0, 0, 0, 68, 68, 69, 70, 106, 108, 112, 112, 117, 117, 126, 127, 135, 138, 139, 140, 146, 147, 147, 147, 152, 163, 163, 166, 167, 188, 189, 191, 192, 205, 205, 207, 212, 237, 237, 238, 239, 240, 254, 267, 269, 272, 292, 293, 299, 301, 308, 324, 340, 340, 342, 345, 346, 357, 358, 360, 375, 375, 386, 387, 394, 415, 420, 420, 426, 437, 449, 460, 460, 469, 502, 513, 538, 543, 582, 609, 627, 654, 655, 668, 753], "ζ = 1/2*": [21, 21, 41, 56, 57, 75, 76, 106, 107, 112, 113, 114, 117, 117, 127, 128, 133, 138, 140, 145, 149, 149, 152, 163, 164, 167, 167, 169, 180, 182, 187, 195, 205, 211, 214, 214, 234, 235, 239, 240, 240, 255, 265, 267, 272, 292, 294, 298, 302, 307, 324, 341, 341, 342, 345, 346, 357, 358, 360, 373, 375, 382, 386, 394, 416, 418, 426, 426, 437, 449, 458, 459, 473, 501, 515, 539, 547, 576, 609, 627, 654, 655, 668, 754], "ζ = 1": [37, 38, 42, 43, 77, 78, 79, 81, 105, 106, 113, 113, 117, 117, 128, 129, 131, 138, 140, 143, 151, 152, 152, 164, 168, 170, 171, 173, 174, 175, 183, 198, 203, 210, 220, 222, 231, 233, 240, 240, 240, 256, 264, 266, 271, 293, 295, 297, 304, 306, 324, 341, 341, 342, 345, 346, 357, 358, 360, 369, 375, 379, 386, 394, 418, 420, 426, 428, 437, 449, 457, 458, 476, 500, 518, 540, 554, 566, 609, 627, 654, 654, 668, 754]}}, "density_of_states": {"bin_width_cm-1": 40, "percent_of_modes": [0, 3, 13, 10, 9, 10, 7, 5, 9, 8, 6, 4, 3, 2, 1, 3, 4, 0, 1], "percent_imaginary": 0.1}, "mean_frequency_cm-1": null, "zero_point_energy_meV_per_atom": null, "vibrational_entropy_J_per_K_mol_atoms": null, "isochoric_heat_capacity_J_per_K_mol_atoms": null}, "ground_state": {"method": "r²SCAN", "program": "our DFT code", "energy_above_hull_meV_per_atom": 0, "magnetic_order": "antiferromagnetic", "kind_of_order_is_decided_in_this_method": false}, "notes_on_the_results": {"notes": ["Those differ slightly, which adds to the error of any difference between the runs, and can by itself fail a check.", "For the interpolation, each force constant is shared among its pair's periodic images, with weights that fall as the seventh power of their distance, and the shares are then adjusted to meet Born and Huang's conditions of rotational invariance and zero stress. That leaves the modes at the superlattice's own wavevectors as they were calculated.", "There are imaginary modes at 1 of the 5 wavevectors that were calculated. The lowest calculated mode is 39i cm⁻¹ at q = (1/2, 0, 1/2). It has 56% of its kinetic energy on O, 27% on Sr and 16% on Rh, and moves the atoms mostly perpendicular to c. O moves furthest. So in r²SCAN the crystal would distort at 0 K, but that functional can invent such a mode in a magnetic metal. In our test it gave a stable ferromagnet (hcp Co) a mode of about 250i cm⁻¹ in two codes, where PBEsol has a real one at 266 cm⁻¹.", "The sums over the modes don't count as values, since they need every mode to be real. With every imaginary mode, which is 0.1% of all, taken as a real one of the same size, the sums over the zone give a mean frequency of 291 cm⁻¹, a zero-point energy of 54.1 meV per atom, and at 298 K an entropy of 23.4 and a heat capacity of 20.7 J/(K·mol of atoms). The lowest gap in the spectrum runs from 675 to 716 cm⁻¹.", "It's calculated as a metal, without LO–TO splitting, so if the real crystal has a gap, the top of each band of modes may be too low.", "The forces are those of its calculated antiferromagnetic order at 0 K.", "The dispersion's lines are in the reciprocal axes of the conventional cell, and run from Γ up to the wave that doubles the primitive cell. A point with * is interpolated, which is least sure for the lowest branches, and can make a real mode imaginary, or an imaginary one real. The moments make some equivalent directions unlike. Each line is only one of those, and its indices don't say which.", "The remaining notes are on the crystal's structure and ground state.", "The magnetic order is undecided, since the lowest states are too close to rank with confidence.", "In its magnetic order, a distortion strains the crystal by up to 0.3% and shifts atoms by up to 0.01 Å, which is averaged out in the structure that is given.", "The ground state leaves out spin–orbit coupling, which is strong on Rh, and can change or remove the moments, and with them the order and any gap."]}, "run_times": {"this_property": ["Our DFT code, r²SCAN single point, 92 runs (spin-polarised): from 2.6 min (56 atoms, 96 k-points) to 11 min (112 atoms, 48 k-points) on 16 vCPUs (AMD EPYC), summing to 6.8 h.", "Our DFT code, r²SCAN single point, 215 runs (112 atoms, spin-polarised): from 4.0 min (48 k-points) to 34 min (96 k-points) on 32 vCPUs (AMD EPYC), summing to 25 h.", "Our DFT code, r²SCAN single point, 27 runs (56 atoms, 192 k-points, spin-polarised): 74 to 99 min each on 16 vCPUs (AMD EPYC), summing to 37 h.", "phonopy, phonon spectrum and thermal properties from given force constants (28 atoms): 2 s on 4 vCPUs (AMD EPYC).", "phonopy, phonon spectrum and thermal properties from given force constants (28 atoms): 12 s on 1 vCPU (Intel Xeon).", "phonopy, phonon density of states from given force constants (28 atoms): 3 s on 1 vCPU (Intel Xeon).", "phonopy, phonon dispersion from given force constants (28 atoms): 1 s on 1 vCPU (Intel Xeon).", "Together these used 1515 vCPU-hours."]}}